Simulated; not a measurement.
{"material": "Fd-3m LaRh₂(110) on R-3m RbTmS₂(10-11)", "family": "metals on semiconductors and insulators", "design": {"substrate": "RbTmS2", "film": "LaRh2", "fit": 1}, "method": "One abrupt interface between two stoichiometric slabs in vacuum, at 0 K, with the film strained to the substrate. Each crystal was relaxed beforehand in r²SCAN+rVV10 in VASP. The learned potential PET-MAD ranked its faces and endings, and with D3 chose the arrangement, and but for a ferromagnet set the film's thinning and inner displacements and each slab's far face, which DFT holds as they are. r²SCAN+rVV10 in our DFT code (PAW, 480 eV, dipole correction) relaxed up to 6 Å on each side of the interface, and the same atoms of each slab alone, for up to three pairs of endings. The values are those of the pair with the highest work of separation less what its two cuts cost in the potential. Band edges are those of the unstrained bulk crystals in HSE06, plus any spin–orbit shift from r²SCAN in VASP, lined up by the atoms' potentials in each slab's middle, and followed to the interface along any field there.", "check_against_measurements": {"summary": "The barriers were compared with published measurements on 249 pairs, whatever face was measured and with a pair's two barriers related by its measured gap, and were 0.45 eV off for electrons and 0.53 for holes (root mean square), with the largest misses on wide gaps. Their differences between two substrates under one metal beat predicting none, though for electrons only narrowly without the gaps of over 5 eV, but those between two metals on one substrate didn't: they were 0.44 eV off against 0.38, though 70% of those measured at 0.2 eV or more had the right sign. The works were compared with those of 62 pairs, mostly from liquid drops on ceramics or glass and then raised by 28% (the median by which the solid metals' calculated surface energies exceed their liquids' measured surface tensions), and were 0.76 J/m² too high on average, most of all on nitrides, SiC and diamond, and their differences were worse than predicting none (1.04 against 0.54 J/m²). The dipole is unchecked. Where two metals' barriers were calculated to differ by 0.65 eV or more, the measured difference was typically a third of that, so a ranking of metals is the calculation's, and may not hold in real contacts. The 25 electron barriers that were calculated at 0.6 eV or less, with 1.5 eV or more for holes, were 0.5 eV too low on average. About a fifth of the library was added after this comparison: most of its magnets, ordered alloys and semimetals, every crystal of over 24 atoms, and those with Pr, Nd or a noble gas. Eleven electron barriers with those metals, seven of them Cr's, were then 0.77 eV off, or 0.43 without Cr on BN, which was 2.2 eV too low. Three more were stopped unfinished.", "properties": {"electron barrier": {"bar": "missed, with an error in a change of substrate of 0.63 eV, against a bar of 0.40 and 1.31 for predicting no change", "least_change_taken_as_resolved": "0.65 eV"}, "hole barrier": {"bar": "missed, with an error in a change of substrate of 0.80 eV, against a bar of 0.40 and 1.71 for predicting no change", "least_change_taken_as_resolved": "0.8 eV"}}, "failed": {"a barrier's change between two metals on one substrate": "an error of 0.44 eV, against a bar of 0.40 and 0.38 for predicting no change", "work of separation": "an error in a change of 1.04 J/m², against a bar of 0.45 and 0.54 for predicting no change"}}, "known_limit": "Against measurements of liquid metals on crystals with a gap, this method's works of separation did worse than predicting no change. They are those of ideal, clean faces, and can be many times the measured ones, above all on diamond, SiC and nitrides. Where our DFT code holds a lanthanide's 4f shell in the core, it uses pslibrary's PAW files with an added f projector. That projector was set by agreement with VASP, so a repeat in VASP isn't wholly independent. Where a line on other endings gives only their values, their warnings weren't printed. Such an ending may have a field, charge in its bands, next to no gap or rearranged atoms, as about half of those in a test of junctions did.", "warnings": ["RbTmS₂'s bare levels, and so the dipole, are those of its partly filled plane, and may be far from a real surface's.", "The 4f electrons of Tm are held in the core, as for a trivalent atom.", "Nothing tests whether the two crystals would react, or whether this interface could be grown. Other faces, endings or oxygen contents can give very different values."], "caution": "Some of these results are doubtful; see the notes after them.", "substrate": {"formula": "RbTmS2", "space_group": "R-3m", "lattice_lengths_A": [3.982, 3.982, 22.815], "face": "(10-11)", "cells_in_the_ending": 2, "outer_planes_before_relaxing": "Rb, S₂ at 0.8 Å, Tm₂ at 1.7 Å, S₂ at 2.6 Å", "hse06_gap_eV": 3.18, "spin_orbit_coupling_included": true, "bare_ionisation_energy_eV": 4.68, "bare_electron_affinity_eV": 1.5}, "film": {"formula": "LaRh2", "space_group": "Fd-3m", "lattice_lengths_A": [7.628, 7.628, 7.628], "face": "(110)", "cells_in_the_ending": 1, "outer_planes_before_relaxing": "Rh₂, La₂Rh₂ at 1.3 Å, Rh₂ at 2.7 Å", "bare_work_function_eV": 3.41}, "fit": "3 cells of LaRh₂(110) on 4 of RbTmS₂(10-11), with [1-1-2] along [2-31-1], in 122.5 Å² and 186 atoms; the film is strained by +4.2% and −4.8% in the plane and +0.7% along its normal", "values": {"electron_barrier_eV": 0.43, "hole_barrier_eV": 2.75, "work_of_separation_J_per_m2": 1.2, "shortest_distance_across_A": 2.27, "interface_dipole_eV": 1.48}, "standard_errors": {}, "definitions": {"electron_barrier_eV": "The substrate's conduction edge less the Fermi level.", "hole_barrier_eV": "The Fermi level less the substrate's valence edge.", "work_of_separation_J_per_m2": "The energy to part the interface into two relaxed slabs, with the film still strained.", "shortest_distance_across_A": "The shortest distance between an atom of the substrate and one of the film.", "interface_dipole_eV": "How far joining raises the film's levels against the substrate's, from where a common vacuum level puts them."}, "search": ["the learned potential PET-MAD, with D3's dispersion, relaxed 32 placings of 3 pairs of endings, and has a work of separation of 1.25 J/m² for this one", "RbTmS₂(10-11) is made neutral by a partly filled outer plane, and ends, before relaxing and in 2 cells of its face, in Rb, S₂ at 0.8 Å, Tm₂ at 1.7 Å, S₂ at 2.6 Å", "LaRh₂ ends, before relaxing and in one cell of its face, in Rh₂, La₂Rh₂ at 1.3 Å, Rh₂ at 2.7 Å", "the potential has no spin, and was given Y in place of Tm"], "other_endings": ["in the same DFT with LaRh₂ ending in Rh, La₂Rh₂ at 1.3 Å, Rh₂ at 2.7 Å, which ranks 0.13 J/m² behind: electron barrier 0.55 eV, hole barrier 2.63 eV, dipole +1.23 eV and work of separation 1.03 J/m²", "in the same DFT with LaRh₂ ending in La₂Rh₂, Rh₂ at 1.3 Å, La₂Rh₂ at 2.7 Å, which ranks 0.46 J/m² behind: electron barrier 0.28 eV, hole barrier 2.90 eV, dipole +1.27 eV and work of separation 0.74 J/m²"], "bonding": "shortest distance across 2.27 Å (Rh–S, the film's atom first); contacts within 1.17 times their covalent radii and 0.7 Å of both atoms' shortest: Rh–S 4.1 per nm² at 2.27–2.47 Å, La–S 3.3 per nm² at 2.90–3.21 Å, Rh–Tm 1.6 per nm² at 2.94–3.43 Å, Rh–Rb 4.1 per nm² at 3.17–3.82 Å, La–Rb 0.8 per nm² at 3.42 Å, La–Tm 0.8 per nm² at 3.58 Å", "structure": {"cell_A": [[-5.973, -7.691, 0.0], [9.954, -7.691, 0.0], [0.0, 0.0, 48.0]], "symbols": "Rb S S Tm Tm S S Rb Rb S S Tm Tm S S Rb Rb S S Tm Tm S S Rb Rb S S Tm Tm S S Rb Rb S S Tm Tm S S Rb Rb S S Tm Tm S S Rb Rb S S Tm Tm S S Rb Rb S S Tm Tm S S Rb Rb S S Tm Tm S S Rb Rb S S Tm Tm S S Rb Rb S S Tm Tm S S Rb Rb S S Tm Tm S S Rb La La Rh Rh Rh Rh La La Rh Rh Rh Rh La La Rh Rh Rh Rh La La Rh Rh Rh Rh La La Rh Rh Rh Rh La La Rh Rh Rh Rh La La Rh Rh Rh Rh La La Rh Rh Rh Rh La La Rh Rh Rh Rh La La Rh Rh Rh Rh La La Rh Rh Rh Rh La La Rh Rh Rh Rh La La Rh Rh Rh Rh La La Rh Rh Rh Rh La La Rh Rh Rh Rh", "substrate_atoms": 96, "positions_from_the_learned_potential_A": [[5.95, -10.58, 6.98], [7.94, -8.33, 8.01], [4.01, -8.27, 7.97], [3.97, -14.68, 9.09], [-1.98, -6.93, 9.13], [5.96, -12.82, 9.8], [0.02, -5.19, 9.86], [-1.94, -2.71, 10.56], [3.94, -10.38, 10.53], [0.01, -0.2, 11.58], [5.96, -7.89, 11.58], [-3.98, -6.16, 12.42], [0.0, -6.18, 12.43], [-1.99, -4.56, 13.39], [3.98, -12.25, 13.39], [-0.0, -2.06, 14.18], [5.97, -9.75, 14.18], [-3.98, -7.26, 14.96], [-0.0, -7.26, 14.96], [-1.99, -5.65, 15.88], [3.98, -13.34, 15.88], [0.0, -4.04, 16.8], [5.97, -11.73, 16.8], [3.98, -9.24, 17.59], [7.96, -9.24, 17.59], [-1.99, -6.74, 18.37], [3.98, -14.43, 18.37], [-0.0, -5.13, 19.29], [-3.98, -5.13, 19.29], [3.98, -11.22, 20.21], [-1.99, -3.53, 20.21], [5.97, -8.72, 20.99], [-0.0, -1.03, 20.99], [-0.0, -6.23, 21.78], [-3.98, -6.23, 21.78], [3.98, -12.3, 22.69], [-2.0, -4.59, 22.68], [5.97, -10.6, 23.62], [0.03, -3.05, 23.71], [8.02, -8.21, 24.61], [3.92, -8.0, 24.48], [3.99, -13.44, 25.33], [-2.05, -5.74, 25.09], [5.98, -11.72, 26.06], [-0.02, -4.26, 26.17], [-1.97, -2.85, 27.31], [4.06, -9.97, 26.8], [6.18, -7.79, 27.7], [-2.02, -10.58, 6.98], [-0.03, -8.33, 8.01], [-3.95, -8.27, 7.97], [1.98, -6.98, 9.09], [5.98, -6.93, 9.13], [3.97, -5.13, 9.8], [2.01, -12.88, 9.86], [0.05, -10.4, 10.56], [1.95, -2.69, 10.53], [2.0, -7.89, 11.58], [-2.0, -7.89, 11.58], [3.98, -6.16, 12.42], [7.97, -6.18, 12.43], [0.0, -12.25, 13.39], [1.99, -4.56, 13.39], [1.99, -9.75, 14.18], [-1.99, -9.75, 14.18], [3.98, -7.26, 14.96], [7.96, -7.26, 14.96], [5.97, -5.65, 15.88], [1.99, -5.65, 15.88], [1.99, -11.73, 16.8], [3.98, -4.04, 16.8], [1.99, -1.55, 17.59], [-0.0, -9.24, 17.59], [5.97, -6.74, 18.37], [1.99, -6.74, 18.37], [1.99, -12.83, 19.29], [3.98, -5.13, 19.29], [1.99, -3.53, 20.21], [0.0, -11.22, 20.21], [-1.99, -8.72, 20.99], [1.99, -8.72, 20.99], [7.96, -6.23, 21.78], [3.98, -6.23, 21.78], [2.03, -4.54, 22.64], [-0.03, -12.27, 22.8], [3.91, -3.07, 23.9], [2.01, -10.63, 23.59], [0.08, -8.14, 24.4], [-4.08, -8.25, 24.48], [2.05, -5.97, 26.19], [5.98, -5.6, 25.44], [3.96, -4.05, 26.76], [2.05, -11.62, 26.09], [0.25, -9.86, 26.96], [1.69, -2.43, 27.19], [-2.13, -7.83, 27.29], [0.58, -12.45, 41.02], [3.68, -14.37, 41.01], [5.14, -9.58, 40.71], [4.44, -7.02, 40.87], [6.63, -7.6, 39.67], [2.28, -6.39, 39.67], [3.83, -8.55, 38.18], [5.08, -5.45, 38.18], [2.14, -13.41, 38.36], [8.76, -8.29, 38.35], [2.27, -6.35, 36.93], [6.64, -7.65, 36.93], [0.86, -12.4, 35.56], [3.4, -14.41, 35.56], [5.12, -9.56, 35.56], [4.45, -7.0, 35.56], [6.61, -7.64, 34.2], [2.29, -6.36, 34.2], [3.6, -8.62, 32.69], [5.07, -5.46, 32.78], [2.13, -13.4, 32.82], [8.74, -8.32, 32.93], [2.23, -6.32, 31.32], [6.57, -7.6, 31.53], [1.11, -12.39, 30.04], [4.41, -13.87, 28.45], [5.04, -9.48, 30.46], [4.45, -6.95, 30.22], [9.07, -7.09, 30.54], [2.42, -6.12, 28.59], [7.88, -9.89, 41.02], [1.02, -4.12, 41.01], [-3.48, -7.01, 40.71], [5.77, -12.15, 40.87], [-2.0, -5.03, 39.67], [3.61, -11.52, 39.67], [5.16, -13.68, 38.18], [6.41, -10.58, 38.18], [-0.51, -3.15, 38.36], [0.14, -5.72, 38.35], [3.6, -11.48, 36.93], [-1.99, -5.08, 36.93], [8.16, -9.84, 35.56], [0.75, -4.16, 35.56], [-3.51, -7.0, 35.56], [5.78, -12.12, 35.56], [-2.02, -5.07, 34.2], [3.62, -11.49, 34.2], [5.03, -13.72, 32.56], [6.37, -10.57, 32.89], [-0.45, -3.14, 32.83], [0.19, -5.67, 32.84], [3.53, -11.51, 31.38], [-1.86, -4.98, 31.45], [8.15, -9.67, 30.08], [1.03, -3.94, 29.77], [-3.3, -6.87, 30.24], [5.88, -11.96, 30.29], [-1.97, -4.74, 28.84], [3.83, -11.28, 28.73], [-0.75, -7.32, 41.02], [2.35, -9.25, 41.01], [3.82, -4.45, 40.71], [-2.86, -9.59, 40.87], [-0.67, -10.16, 39.67], [0.96, -1.26, 39.67], [2.51, -3.43, 38.18], [-2.22, -8.01, 38.18], [0.82, -8.28, 38.36], [1.46, -10.85, 38.35], [0.94, -1.22, 36.93], [-0.66, -10.21, 36.93], [-0.47, -7.28, 35.56], [2.07, -9.28, 35.56], [3.79, -4.43, 35.56], [-2.85, -9.56, 35.56], [-0.69, -10.2, 34.2], [0.97, -1.23, 34.2], [2.53, -3.44, 32.82], [-2.26, -7.93, 32.88], [0.76, -8.27, 32.82], [1.46, -10.87, 32.86], [0.97, -1.23, 31.55], [-0.65, -10.2, 31.58], [-0.39, -7.2, 30.15], [2.41, -8.91, 29.01], [3.88, -4.4, 30.11], [-2.76, -9.46, 30.31], [-0.6, -10.27, 29.03], [0.97, -1.01, 28.95]], "relaxed_positions_A": [[5.95, -10.58, 6.98], [7.94, -8.33, 8.01], [4.01, -8.27, 7.97], [3.97, -14.68, 9.09], [-1.98, -6.93, 9.13], [5.96, -12.82, 9.8], [0.02, -5.19, 9.86], [-1.94, -2.71, 10.56], [3.94, -10.38, 10.53], [0.01, -0.2, 11.58], [5.96, -7.89, 11.58], [-3.98, -6.16, 12.42], [0.0, -6.18, 12.43], [-1.99, -4.56, 13.39], [3.98, -12.25, 13.39], [0.0, -2.06, 14.18], [5.97, -9.75, 14.18], [-3.98, -7.26, 14.96], [0.0, -7.26, 14.96], [-1.99, -5.65, 15.88], [3.98, -13.34, 15.88], [0.0, -4.04, 16.8], [5.97, -11.73, 16.8], [3.98, -9.24, 17.59], [7.96, -9.24, 17.59], [-1.99, -6.74, 18.37], [3.98, -14.43, 18.37], [0.0, -5.13, 19.29], [-3.98, -5.13, 19.29], [3.98, -11.22, 20.21], [-1.99, -3.53, 20.21], [5.97, -8.72, 20.99], [0.0, -1.03, 20.99], [0.0, -6.23, 21.78], [-3.98, -6.23, 21.78], [3.99, -12.32, 22.69], [-2.0, -4.62, 22.68], [5.99, -10.66, 23.58], [0.04, -3.12, 23.66], [8.04, -8.25, 24.61], [3.95, -8.02, 24.43], [4.0, -13.42, 25.27], [-2.04, -5.74, 25.05], [5.98, -11.74, 26.01], [-0.03, -4.27, 26.1], [-1.96, -2.85, 27.16], [4.07, -10.03, 26.67], [6.2, -7.76, 27.62], [-2.02, -10.58, 6.98], [-0.03, -8.33, 8.01], [-3.95, -8.27, 7.97], [1.98, -6.98, 9.09], [5.98, -6.93, 9.13], [3.97, -5.13, 9.8], [2.01, -12.88, 9.86], [0.05, -10.4, 10.56], [1.95, -2.69, 10.53], [2.0, -7.89, 11.58], [-2.0, -7.89, 11.58], [3.98, -6.16, 12.42], [7.97, -6.18, 12.43], [0.0, -12.25, 13.39], [1.99, -4.56, 13.39], [1.99, -9.75, 14.18], [-1.99, -9.75, 14.18], [3.98, -7.26, 14.96], [7.96, -7.26, 14.96], [5.97, -5.65, 15.88], [1.99, -5.65, 15.88], [1.99, -11.73, 16.8], [3.98, -4.04, 16.8], [1.99, -1.55, 17.59], [0.0, -9.24, 17.59], [5.97, -6.74, 18.37], [1.99, -6.74, 18.37], [1.99, -12.83, 19.29], [3.98, -5.13, 19.29], [1.99, -3.53, 20.21], [0.0, -11.22, 20.21], [-1.99, -8.72, 20.99], [1.99, -8.72, 20.99], [7.96, -6.23, 21.78], [3.98, -6.23, 21.78], [2.03, -4.56, 22.62], [-0.03, -12.28, 22.79], [3.92, -3.09, 23.78], [2.02, -10.68, 23.53], [0.11, -8.13, 24.38], [-4.08, -8.27, 24.46], [2.07, -5.92, 26.07], [5.99, -5.57, 25.35], [3.97, -4.04, 26.7], [2.06, -11.62, 26.0], [0.25, -9.94, 26.84], [1.7, -2.5, 27.07], [-2.11, -7.85, 27.27], [0.56, -12.44, 40.94], [3.66, -14.37, 40.93], [5.12, -9.57, 40.63], [4.42, -7.01, 40.79], [6.61, -7.59, 39.59], [2.26, -6.38, 39.59], [3.81, -8.55, 38.1], [5.06, -5.44, 38.1], [2.12, -13.4, 38.27], [8.74, -8.28, 38.27], [2.25, -6.34, 36.85], [6.62, -7.64, 36.85], [0.84, -12.4, 35.48], [3.38, -14.4, 35.48], [5.1, -9.55, 35.48], [4.43, -6.99, 35.47], [6.59, -7.63, 34.12], [2.27, -6.35, 34.12], [3.6, -8.66, 32.62], [5.04, -5.48, 32.72], [2.12, -13.42, 32.7], [8.72, -8.34, 32.85], [2.23, -6.33, 31.31], [6.57, -7.59, 31.42], [1.13, -12.33, 30.02], [4.41, -13.86, 28.42], [5.02, -9.46, 30.37], [4.44, -6.93, 30.13], [8.99, -7.29, 30.42], [2.36, -6.17, 28.5], [7.86, -9.88, 40.94], [1.0, -4.11, 40.93], [-3.5, -7.0, 40.63], [5.75, -12.14, 40.79], [-2.02, -5.03, 39.59], [3.59, -11.51, 39.59], [5.14, -13.67, 38.1], [6.39, -10.57, 38.1], [-0.53, -3.15, 38.27], [0.12, -5.72, 38.27], [3.58, -11.47, 36.85], [-2.01, -5.08, 36.85], [8.14, -9.83, 35.48], [0.73, -4.15, 35.48], [-3.53, -6.99, 35.48], [5.76, -12.12, 35.47], [-2.04, -5.06, 34.12], [3.6, -11.48, 34.12], [5.0, -13.71, 32.48], [6.35, -10.55, 32.82], [-0.48, -3.14, 32.74], [0.15, -5.69, 32.76], [3.53, -11.46, 31.34], [-1.89, -4.96, 31.39], [8.1, -9.8, 29.96], [1.04, -3.92, 29.71], [-3.32, -6.87, 30.17], [5.86, -11.96, 30.23], [-2.05, -4.78, 28.69], [3.83, -11.26, 28.66], [-0.77, -7.32, 40.94], [2.33, -9.24, 40.93], [3.8, -4.44, 40.63], [-2.88, -9.58, 40.79], [-0.69, -10.15, 39.59], [0.94, -1.25, 39.59], [2.49, -3.42, 38.1], [-2.24, -8.0, 38.1], [0.8, -8.27, 38.27], [1.44, -10.84, 38.27], [0.93, -1.21, 36.85], [-0.68, -10.2, 36.85], [-0.49, -7.27, 35.48], [2.05, -9.28, 35.48], [3.77, -4.42, 35.48], [-2.87, -9.55, 35.47], [-0.71, -10.19, 34.12], [0.95, -1.22, 34.12], [2.51, -3.46, 32.78], [-2.31, -7.93, 32.8], [0.73, -8.29, 32.76], [1.43, -10.87, 32.79], [0.98, -1.17, 31.45], [-0.7, -10.22, 31.51], [-0.36, -7.21, 30.14], [2.41, -8.85, 28.84], [3.82, -4.39, 30.1], [-2.77, -9.49, 30.18], [-0.62, -10.36, 28.9], [0.99, -1.01, 28.84]], "largest_force_eV_per_A": 0.053}, "notes_on_the_results": {"warnings": ["The interface has rearranged, moving an atom of Rh in LaRh₂ by 3.0 Å. The work includes that, and another search could end elsewhere."]}, "run_times": ["structure search with the learned potential PET-MAD and D3 (186 atoms): 480 s on 16 vCPUs (AMD EPYC).", "r²SCAN+rVV10 potentials and edges of a bulk crystal in our DFT code (4 atoms): 6 s on 16 vCPUs (AMD EPYC).", "HSE06 band edges of a bulk crystal in our DFT code (4 atoms): 45 s on 16 vCPUs (AMD EPYC).", "r²SCAN+rVV10 relaxation of a slab in our DFT code, 7 runs (90 to 186 atoms): 136 to 1,084 s each on 16 vCPUs (AMD EPYC).", "r²SCAN+rVV10 single point of a slab in our DFT code, 3 runs (186 atoms): 346 to 580 s each on 60 vCPUs (AMD EPYC).", "r²SCAN+rVV10 single point of a slab in our DFT code, 4 runs (90 to 96 atoms): 126 to 359 s each on 16 vCPUs (AMD EPYC, Intel Xeon)."]}